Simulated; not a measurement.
{"formula": "MgZrPd6", "space_group": "P4/mmm", "property": "plasma frequency and Fermi velocity", "method": {"name": "r²SCAN", "program": "The DFT code and BoltzTraP2 26.3.1", "known_error": "In our tests on 28 metals, its plasma frequencies missed the measured ones by 13% in the median and were mostly too high, most of all in the magnets Fe and FeSn, at 1.7 and 2.6 times the measured."}, "notes": ["BoltzTraP2 interpolated the bands from 415 irreducible k-points. The sums over the Fermi surface are at 300 K, without spin–orbit coupling. The plasma frequency is Drude's, unscreened. All electrons are taken to have one mean free path λ, which isn't calculated. Correlations that make electrons heavier are left out."], "values": {"plasma_frequency_eV": 3.98, "rms_fermi_velocity_1e5_m_per_s": 3.79, "resistivity_times_mean_free_path_1e-16_ohm_m2": 13.9, "lowest_plasma_frequency_eV": 3.9, "highest_plasma_frequency_eV": 4.02, "resistivity_times_mean_free_path_along_best_axis_1e-16_ohm_m2": 13.2, "resistivity_times_mean_free_path_along_worst_axis_1e-16_ohm_m2": 14.3}, "structure": {"cell": {"a": 5.623, "c": 3.951}, "sites": [["Mg", "1a", 0, 0, 0], ["Zr", "1c", 0.5, 0.5, 0], ["Pd", "2f", 0, 0.5, 0], ["Pd", "4k", 0.2494, 0.2494, 0.5]], "relaxed_in": "r²SCAN", "starting_structure": "a guess, made by putting other elements into another crystal's structure, and relaxing or resizing it with learned potentials"}, "ground_state": {"method": "r²SCAN", "program": "dft", "energy_above_hull_meV_per_atom": 0, "magnetic_order": "none"}, "notes_on_the_results": {"notes": ["The plasma frequency is 4.02 eV in the ab plane and 3.90 along c, with a root mean square of 3.98. On their own k-mesh, these sums have 0.66 states per eV and atom at the Fermi level.", "The resistivity times λ is 14.3 × 10⁻¹⁶ Ω m² in the ab plane and 13.2 along c, with a harmonic mean of 13.9."]}, "run_times": {"this_property": ["r²SCAN single point with band energies, 2 runs (8 atoms, 350 k-points): 14 s (bands at 70 k-points) and 21 s (bands at 165 k-points) on 4 vCPUs (AMD EPYC).", "r²SCAN single point with band energies, 3 runs (8 atoms, 350 k-points): from 10 s (bands at 415 k-points) to 12 s (bands at 320 k-points) on 16 vCPUs (AMD EPYC), summing to 33 s.", "BoltzTraP2, band interpolation and Boltzmann transport, 3 runs (8 atoms, 6 bands): from 5 s (70 irreducible k-points) to 7 s (415 irreducible k-points) on 4 vCPUs (AMD EPYC), summing to 19 s.", "Together these used 12 vCPU-minutes."]}}